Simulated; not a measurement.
{"material": "Pmn2₁ Cu₂HgSiS₄(010) on Fm-3m Cs₂ZrCl₆(111)", "family": "junctions of semiconductors and insulators", "design": {"substrate": "Cs2ZrCl6", "film": "Cu2HgSiS4", "fit": 1}, "method": "One abrupt interface between two stoichiometric slabs in vacuum, at 0 K, with the film strained to the substrate. Indices are on the axes of each space group's standard setting. Each crystal was relaxed beforehand in r²SCAN+rVV10 in VASP. The learned potential PET-MAD ranked its faces and endings, and with D3 chose the arrangement, and but for magnetic metals and some other magnets set the film's thinning and inner displacements and each slab's far face, which DFT holds as they are. r²SCAN+rVV10 in our DFT code (PAW, 480 eV, dipole correction) relaxed up to 6 Å on each side of the interface, and the same atoms of each slab alone, for up to three pairs of endings. The values are those of the pair with the highest work of separation less the cost of its two cuts, which is the potential's less what the bare slabs gain in DFT. Band edges are those of the unstrained bulk crystals in HSE06, plus any spin–orbit shift from r²SCAN in VASP, lined up by the atoms' potentials in each slab's middle, and followed to the interface along any field there.", "check_against_measurements": {"summary": "The valence offsets were compared with published measurements on 103 pairs, whatever face was measured, and the conduction offsets on 40, many of them derived from measured gaps. They were 0.91 and 0.93 eV off (root mean square). Half of the valence offsets were within 0.38 eV, but 19 missed by over 1 eV, and the worst by 3.9 eV. Sorted afterwards, those with a face that is said to be made neutral by a partly filled plane, or with a warning of a field, did no better than predicting no change, and those with a gap of over 6 eV were about 1.2 eV off. The work and the dipole are unchecked. About a fifth of the library was added after this comparison: most of its magnets, ordered alloys and semimetals, every crystal of over 24 atoms, and those with Pr, Nd or a noble gas.", "properties": {"valence offset": {"bar": "missed, with a mean error in a change of 0.92 eV, against a bar of 0.35 and 1.76 for predicting no change", "least_change_taken_as_resolved": "0.95 eV"}, "conduction offset": {"bar": "missed, with a mean error in a change of 0.70 eV, against a bar of 0.35 and 1.42 for predicting no change", "least_change_taken_as_resolved": "0.95 eV"}}}, "known_limit": "Our DFT code often warns that a k-mesh, which is shifted off Γ, lacks the crystal's symmetry. For 107 bulk crystals with that warning, the HSE06 gaps were within 0.1 eV of VASP's. Its effect on the slabs is untested.", "warnings": ["Nothing tests how far the two crystals would react in time, or whether this interface could be grown. Other faces, endings or oxygen contents can give very different values."], "substrate": {"formula": "Cs2ZrCl6", "space_group": "Fm-3m", "lattice_lengths_A": [10.317, 10.317, 10.317], "face": "(111)", "cells_in_the_ending": 1, "outer_planes_before_relaxing": "CsCl₃, Zr at 1.5 Å, CsCl₃ at 2.9 Å", "on_the_relaxed_bare_face": "each element's outermost atom lies at a depth of 0.0 Å for Cl, 0.0 Å for Cs and 1.4 Å for Zr", "hse06_gap_eV": 4.92, "r2scan_rvv10_gap_without_spin_orbit_coupling_eV": 4.04, "spin_orbit_coupling_included": true, "bare_ionisation_energy_eV": 7.65, "bare_electron_affinity_eV": 2.72}, "film": {"formula": "Cu2HgSiS4", "space_group": "Pmn2_1", "lattice_lengths_A": [7.58, 6.42, 6.249], "face": "(010)", "cells_in_the_ending": 1, "outer_planes_before_relaxing": "Cu₂S₂, SiS at 0.9 Å, HgS at 1.2 Å", "on_the_relaxed_bare_face": "each element's outermost atom lies at a depth of 0.0 Å for S, 0.8 Å for Cu, 1.0 Å for Si and 1.3 Å for Hg", "note": "The lattice lengths are the unstrained crystal's, and the bare levels the strained film's.", "hse06_gap_eV": 1.64, "r2scan_rvv10_gap_without_spin_orbit_coupling_eV": 0.74, "spin_orbit_coupling_included": true, "bare_ionisation_energy_eV": 5.95, "bare_electron_affinity_eV": 4.31}, "fit": "2 cells of Cu₂HgSiS₄(010) on 2 of Cs₂ZrCl₆(111), with [100] along [10-1], in 92.2 Å² and 200 atoms; the film is strained by +1.1% and −3.8% in the plane and +1.8% along its normal", "values": {"valence_offset_eV": 2.02, "conduction_offset_eV": -1.27, "work_of_separation_J_per_m2": 0.25, "shortest_distance_across_A": 3.48, "interface_dipole_eV": 0.32, "alignment": "straddling (type I), with the lower conduction edge in Cu₂HgSiS₄ and the higher valence edge in Cu₂HgSiS₄"}, "standard_errors": {}, "definitions": {"valence_offset_eV": "The film's valence edge less the substrate's.", "conduction_offset_eV": "The film's conduction edge less the substrate's.", "work_of_separation_J_per_m2": "The energy to part the interface into two relaxed slabs, with the film still strained.", "shortest_distance_across_A": "The shortest distance between an atom of the substrate and one of the film.", "interface_dipole_eV": "How far joining raises the film's levels against the substrate's, from where a common vacuum level puts them."}, "search": ["the learned potential PET-MAD, with D3's dispersion, relaxed 32 placings, and has a work of separation of 0.25 J/m² for this one", "Cs₂ZrCl₆ ends, before relaxing and in one cell of its face, in CsCl₃, Zr at 1.5 Å, CsCl₃ at 2.9 Å", "Cu₂HgSiS₄ ends, before relaxing and in one cell of its face, in Cu₂S₂, SiS at 0.9 Å, HgS at 1.2 Å"], "other_endings": [], "bonding": "shortest distance across 3.48 Å (Cu–Cl, the film's atom first); contacts within 1.17 times their covalent radii and 0.7 Å of both atoms' shortest: S–Cs 4.3 per nm² at 3.58–3.68 Å, Si–Cs 1.1 per nm² at 4.10 Å, Hg–Cs 1.1 per nm² at 4.35 Å", "structure": {"cell_A": [[7.295, 0.0, 0.0], [0.0, 12.636, 0.0], [0.0, 0.0, 61.44]], "symbols": "Cs Cl Cl Cl Zr Cl Cl Cl Cs Cs Cl Cl Cl Zr Cl Cl Cl Cs Cs Cl Cl Cl Zr Cl Cl Cl Cs Cs Cl Cl Cl Zr Cl Cl Cl Cs Cs Cl Cl Cl Zr Cl Cl Cl Cs Cs Cl Cl Cl Zr Cl Cl Cl Cs Cs Cl Cl Cl Zr Cl Cl Cl Cs Cs Cl Cl Cl Zr Cl Cl Cl Cs S S Cu Cu S Si Hg S S Hg Si S Cu Cu S S S S Cu Cu S Si Hg S S Hg Si S Cu Cu S S S S Cu Cu S Si Hg S S Hg Si S Cu Cu S S S S Cu Cu S Si Hg S S Hg Si S Cu Cu S S S S Cu Cu S Si Hg S S Hg Si S Cu Cu S S S S Cu Cu S Si Hg S S Hg Si S Cu Cu S S S S Cu Cu S Si Hg S S Hg Si S Cu Cu S S S S Cu Cu S Si Hg S S Hg Si S Cu Cu S S", "substrate_atoms": 72, "positions_from_the_learned_potential_A": [[0.0, 4.21, 6.87], [5.53, 1.02, 6.82], [3.65, 4.29, 6.81], [1.76, 1.02, 6.81], [3.65, 6.32, 8.21], [5.38, 5.32, 9.67], [7.29, 2.01, 9.67], [1.91, 5.32, 9.67], [3.65, 2.11, 9.77], [3.65, 6.32, 12.76], [1.9, 3.12, 12.82], [3.65, 0.09, 12.82], [5.4, 3.12, 12.82], [3.65, 2.11, 14.25], [5.4, 1.1, 15.68], [3.65, 4.13, 15.68], [1.9, 1.1, 15.68], [0.0, 4.21, 15.74], [3.65, 2.11, 18.71], [5.55, 5.22, 18.77], [7.3, 2.19, 18.77], [1.75, 5.22, 18.77], [0.0, 4.21, 20.2], [1.75, 3.2, 21.63], [0.0, 6.23, 21.63], [5.55, 3.2, 21.63], [3.65, 6.32, 21.69], [0.01, 4.23, 24.68], [5.55, 0.99, 24.73], [3.65, 4.31, 24.82], [1.74, 0.98, 24.73], [7.29, 0.03, 26.21], [5.4, 5.37, 27.69], [7.29, 2.11, 27.51], [1.91, 5.37, 27.7], [3.65, 2.11, 27.52], [3.65, 10.53, 6.87], [1.88, 7.34, 6.82], [7.29, 10.61, 6.81], [5.4, 7.34, 6.81], [7.29, 0.0, 8.21], [1.73, 11.64, 9.67], [3.65, 8.32, 9.67], [5.56, 11.63, 9.67], [0.0, 8.43, 9.77], [0.0, 12.64, 12.76], [5.55, 9.43, 12.82], [0.0, 6.4, 12.82], [1.75, 9.43, 12.82], [7.3, 8.42, 14.25], [1.75, 7.41, 15.68], [7.3, 10.44, 15.68], [5.55, 7.41, 15.68], [3.65, 10.53, 15.74], [7.3, 8.42, 18.71], [1.9, 11.54, 18.77], [3.65, 8.51, 18.77], [5.4, 11.54, 18.77], [3.65, 10.53, 20.2], [5.4, 9.52, 21.63], [3.65, 12.55, 21.63], [1.9, 9.52, 21.63], [0.0, 12.64, 21.69], [3.65, 10.54, 24.68], [1.92, 7.3, 24.75], [7.29, 10.64, 24.78], [5.39, 7.3, 24.75], [3.65, 6.34, 26.25], [1.75, 11.69, 27.66], [3.65, 8.42, 27.56], [5.53, 11.7, 27.65], [0.0, 8.43, 27.46], [5.32, 6.21, 54.63], [1.97, 6.21, 54.63], [5.38, 8.27, 53.82], [1.91, 8.27, 53.83], [3.64, 9.6, 54.04], [3.64, 5.39, 53.63], [7.29, 11.66, 53.3], [7.29, 9.11, 53.09], [3.64, 5.83, 51.5], [3.64, 8.38, 51.55], [7.29, 8.5, 51.05], [7.29, 6.36, 50.92], [5.43, 11.59, 50.19], [1.86, 11.59, 50.19], [5.58, 9.32, 50.07], [1.71, 9.32, 50.07], [5.3, 6.16, 48.07], [1.99, 6.15, 48.07], [5.49, 8.43, 47.97], [1.8, 8.42, 47.97], [3.64, 9.51, 47.17], [3.64, 5.32, 47.01], [7.29, 11.54, 46.76], [7.29, 9.02, 46.68], [3.64, 5.86, 44.93], [3.64, 8.38, 44.86], [7.28, 8.48, 44.61], [7.29, 6.35, 44.45], [5.45, 11.58, 43.65], [1.84, 11.59, 43.65], [5.63, 9.31, 43.55], [1.65, 9.32, 43.55], [5.3, 6.16, 41.53], [1.99, 6.15, 41.53], [5.49, 8.43, 41.43], [1.8, 8.42, 41.43], [3.64, 9.51, 40.64], [3.64, 5.32, 40.48], [7.29, 11.54, 40.22], [7.29, 9.02, 40.15], [3.64, 5.86, 38.4], [3.64, 8.38, 38.33], [7.28, 8.48, 38.07], [7.29, 6.35, 37.91], [5.45, 11.58, 37.11], [1.84, 11.59, 37.11], [5.63, 9.31, 37.01], [1.65, 9.32, 37.02], [5.35, 6.15, 35.0], [1.93, 6.15, 35.0], [5.5, 8.42, 34.91], [1.79, 8.42, 34.91], [3.64, 9.51, 34.14], [3.64, 5.33, 34.03], [7.29, 11.55, 33.49], [7.29, 9.0, 33.64], [3.64, 5.92, 31.97], [3.65, 8.45, 31.78], [7.29, 8.54, 31.53], [7.28, 6.44, 31.06], [5.54, 11.43, 31.2], [1.74, 11.43, 31.19], [5.62, 9.35, 30.51], [1.66, 9.35, 30.51], [5.32, 12.53, 54.63], [1.97, 12.53, 54.63], [5.38, 1.95, 53.82], [1.91, 1.95, 53.83], [3.64, 3.28, 54.04], [3.64, 11.71, 53.63], [7.29, 5.35, 53.3], [7.29, 2.79, 53.09], [3.64, 12.15, 51.5], [3.64, 2.06, 51.55], [7.29, 2.18, 51.05], [7.29, 0.05, 50.92], [5.43, 5.27, 50.19], [1.86, 5.27, 50.19], [5.58, 3.0, 50.07], [1.71, 3.0, 50.07], [5.3, 12.47, 48.07], [1.99, 12.47, 48.07], [5.49, 2.11, 47.97], [1.8, 2.11, 47.97], [3.64, 3.19, 47.17], [3.64, 11.64, 47.01], [7.29, 5.22, 46.76], [7.29, 2.7, 46.68], [3.64, 12.17, 44.93], [3.64, 2.06, 44.86], [7.28, 2.16, 44.61], [7.29, 0.03, 44.45], [5.45, 5.26, 43.65], [1.84, 5.27, 43.65], [5.63, 2.99, 43.55], [1.65, 3.0, 43.55], [5.3, 12.47, 41.53], [1.99, 12.47, 41.53], [5.49, 2.11, 41.43], [1.8, 2.11, 41.43], [3.64, 3.19, 40.64], [3.64, 11.64, 40.48], [7.29, 5.22, 40.22], [7.29, 2.7, 40.15], [3.64, 12.17, 38.4], [3.64, 2.06, 38.33], [7.28, 2.16, 38.07], [7.29, 0.03, 37.91], [5.45, 5.26, 37.11], [1.84, 5.27, 37.11], [5.63, 2.99, 37.01], [1.65, 3.0, 37.02], [5.35, 12.46, 34.99], [1.93, 12.46, 35.0], [5.52, 2.09, 34.9], [1.77, 2.09, 34.91], [3.64, 3.21, 34.2], [3.64, 11.64, 34.02], [7.29, 5.2, 33.52], [7.29, 2.65, 33.6], [3.64, 12.25, 31.96], [3.64, 2.16, 31.87], [7.29, 2.2, 31.47], [7.28, 0.11, 31.02], [5.55, 5.12, 31.2], [1.73, 5.11, 31.19], [5.6, 3.03, 30.51], [1.68, 3.03, 30.51]], "relaxed_positions_A": [[0.0, 4.21, 6.87], [5.53, 1.02, 6.82], [3.65, 4.29, 6.81], [1.76, 1.02, 6.81], [3.65, 6.32, 8.21], [5.38, 5.32, 9.67], [7.29, 2.01, 9.67], [1.91, 5.32, 9.67], [3.65, 2.11, 9.77], [3.65, 6.32, 12.76], [1.9, 3.12, 12.82], [3.65, 0.09, 12.82], [5.4, 3.12, 12.82], [3.65, 2.11, 14.25], [5.4, 1.1, 15.68], [3.65, 4.13, 15.68], [1.9, 1.1, 15.68], [0.0, 4.21, 15.74], [3.65, 2.11, 18.71], [5.55, 5.22, 18.77], [7.3, 2.19, 18.77], [1.75, 5.22, 18.77], [0.0, 4.21, 20.2], [1.75, 3.2, 21.63], [0.0, 6.23, 21.63], [5.55, 3.2, 21.63], [3.65, 6.32, 21.69], [0.0, 4.23, 24.67], [5.55, 0.99, 24.72], [3.65, 4.31, 24.81], [1.75, 0.99, 24.72], [7.29, 0.03, 26.21], [5.4, 5.37, 27.68], [7.29, 2.11, 27.49], [1.9, 5.37, 27.69], [3.65, 2.11, 27.51], [3.65, 10.53, 6.87], [1.88, 7.34, 6.82], [7.29, 10.61, 6.81], [5.4, 7.34, 6.81], [7.29, 0.0, 8.21], [1.73, 11.64, 9.67], [3.65, 8.32, 9.67], [5.56, 11.63, 9.67], [0.0, 8.43, 9.77], [0.0, 12.64, 12.76], [5.55, 9.43, 12.82], [0.0, 6.4, 12.82], [1.75, 9.43, 12.82], [7.3, 8.42, 14.25], [1.75, 7.41, 15.68], [7.3, 10.44, 15.68], [5.55, 7.41, 15.68], [3.65, 10.53, 15.74], [7.3, 8.42, 18.71], [1.9, 11.54, 18.77], [3.65, 8.51, 18.77], [5.4, 11.54, 18.77], [3.65, 10.53, 20.2], [5.4, 9.52, 21.63], [3.65, 12.55, 21.63], [1.9, 9.52, 21.63], [0.0, 12.64, 21.69], [3.65, 10.54, 24.67], [1.91, 7.3, 24.74], [7.29, 10.63, 24.77], [5.39, 7.3, 24.74], [3.65, 6.34, 26.24], [1.76, 11.69, 27.65], [3.65, 8.42, 27.55], [5.53, 11.69, 27.64], [0.0, 8.42, 27.45], [5.32, 6.2, 54.63], [1.97, 6.2, 54.63], [5.38, 8.26, 53.83], [1.91, 8.25, 53.83], [3.65, 9.59, 54.04], [3.64, 5.38, 53.63], [7.29, 11.65, 53.3], [7.29, 9.1, 53.1], [3.65, 5.82, 51.5], [3.64, 8.37, 51.55], [7.29, 8.48, 51.05], [7.29, 6.35, 50.92], [5.43, 11.58, 50.19], [1.86, 11.58, 50.19], [5.58, 9.31, 50.07], [1.71, 9.31, 50.08], [5.3, 6.15, 48.07], [1.99, 6.14, 48.07], [5.49, 8.41, 47.97], [1.8, 8.41, 47.97], [3.64, 9.5, 47.17], [3.64, 5.31, 47.01], [7.29, 11.53, 46.76], [7.29, 9.0, 46.69], [3.64, 5.85, 44.93], [3.64, 8.37, 44.86], [7.29, 8.47, 44.61], [7.29, 6.34, 44.45], [5.45, 11.57, 43.65], [1.84, 11.57, 43.65], [5.63, 9.3, 43.55], [1.65, 9.3, 43.55], [5.3, 6.15, 41.53], [1.99, 6.14, 41.54], [5.49, 8.41, 41.44], [1.8, 8.41, 41.44], [3.64, 9.5, 40.64], [3.64, 5.31, 40.48], [7.29, 11.53, 40.23], [7.29, 9.0, 40.15], [3.64, 5.85, 38.4], [3.64, 8.37, 38.33], [7.29, 8.47, 38.07], [7.29, 6.34, 37.91], [5.45, 11.57, 37.12], [1.84, 11.57, 37.12], [5.63, 9.3, 37.02], [1.65, 9.3, 37.02], [5.35, 6.14, 35.0], [1.94, 6.14, 35.0], [5.49, 8.41, 34.9], [1.79, 8.41, 34.9], [3.64, 9.51, 34.12], [3.64, 5.33, 34.02], [7.29, 11.58, 33.51], [7.29, 9.01, 33.65], [3.64, 5.93, 31.96], [3.64, 8.45, 31.76], [7.29, 8.55, 31.55], [7.29, 6.43, 31.1], [5.53, 11.44, 31.15], [1.75, 11.44, 31.15], [5.63, 9.34, 30.5], [1.65, 9.34, 30.5], [5.32, 12.52, 54.63], [1.97, 12.52, 54.63], [5.38, 1.94, 53.83], [1.91, 1.94, 53.83], [3.65, 3.27, 54.04], [3.64, 11.7, 53.63], [7.29, 5.33, 53.3], [7.29, 2.78, 53.1], [3.65, 12.14, 51.5], [3.64, 2.05, 51.55], [7.29, 2.17, 51.05], [7.29, 0.03, 50.92], [5.43, 5.26, 50.19], [1.86, 5.26, 50.19], [5.58, 2.99, 50.07], [1.71, 2.99, 50.08], [5.3, 12.46, 48.07], [1.99, 12.46, 48.07], [5.49, 2.1, 47.97], [1.8, 2.09, 47.97], [3.64, 3.18, 47.17], [3.64, 11.63, 47.01], [7.29, 5.21, 46.76], [7.29, 2.69, 46.69], [3.64, 12.16, 44.93], [3.64, 2.05, 44.86], [7.29, 2.15, 44.61], [7.29, 0.02, 44.45], [5.45, 5.25, 43.65], [1.84, 5.26, 43.65], [5.63, 2.98, 43.55], [1.65, 2.99, 43.55], [5.3, 12.46, 41.53], [1.99, 12.46, 41.54], [5.49, 2.1, 41.44], [1.8, 2.09, 41.44], [3.64, 3.18, 40.64], [3.64, 11.63, 40.48], [7.29, 5.21, 40.23], [7.29, 2.69, 40.15], [3.64, 12.16, 38.4], [3.64, 2.05, 38.33], [7.29, 2.15, 38.07], [7.29, 0.02, 37.91], [5.45, 5.25, 37.12], [1.84, 5.26, 37.12], [5.63, 2.98, 37.02], [1.65, 2.99, 37.02], [5.34, 12.45, 35.0], [1.94, 12.45, 35.0], [5.51, 2.08, 34.89], [1.78, 2.09, 34.9], [3.64, 3.2, 34.19], [3.64, 11.63, 34.01], [7.29, 5.23, 33.53], [7.29, 2.67, 33.61], [3.64, 12.26, 31.95], [3.64, 2.17, 31.86], [7.29, 2.22, 31.49], [7.29, 0.1, 31.07], [5.54, 5.12, 31.16], [1.74, 5.12, 31.15], [5.6, 3.02, 30.5], [1.68, 3.01, 30.49]], "largest_force_eV_per_A": 0.021}, "run_times": ["structure search with the learned potential PET-MAD and D3 (200 atoms): 412 s on 16 vCPUs (AMD EPYC).", "r²SCAN+rVV10 potentials and edges of a bulk crystal in our DFT code, 2 runs (9 to 16 atoms): 8 s each on 16 vCPUs (AMD EPYC).", "HSE06 band edges of a bulk crystal in our DFT code, 2 runs (9 to 16 atoms): 9 to 10 s each on 16 vCPUs (AMD EPYC).", "r²SCAN+rVV10 relaxation of a slab in our DFT code, 3 runs (72 to 200 atoms): 27 to 369 s each on 16 vCPUs (AMD EPYC).", "r²SCAN+rVV10 single point of a slab in our DFT code, 3 runs (72 to 200 atoms): 74 to 397 s each on 16 vCPUs (Intel Xeon)."]}